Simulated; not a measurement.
{"material": "Pm-3m YAg(100) on R-3c ScBO₃(10-14)", "family": "metals on semiconductors and insulators", "design": {"substrate": "ScBO3", "film": "YAg", "fit": 1}, "method": "One abrupt interface between two stoichiometric slabs in vacuum, at 0 K, with the film strained to the substrate. Indices are on the axes of each space group's standard setting. Each crystal was relaxed beforehand in r²SCAN+rVV10 in VASP. The learned potential PET-MAD ranked its faces and endings, and with D3 chose the arrangement, and but for magnetic metals and some other magnets set the film's thinning and inner displacements and each slab's far face, which DFT holds as they are. r²SCAN+rVV10 in our DFT code (PAW, 480 eV, dipole correction) relaxed up to 6 Å on each side of the interface, and the same atoms of each slab alone, for up to three pairs of endings. The values are those of the pair with the highest work of separation less the cost of its two cuts, which is the potential's less what the bare slabs gain in DFT. Band edges are those of the unstrained bulk crystals in HSE06, plus any spin–orbit shift from r²SCAN in VASP, lined up by the atoms' potentials in each slab's middle, and followed to the interface along any field there.", "check_against_measurements": {"summary": "The barriers were compared with published measurements on 249 pairs, whatever face was measured and with a pair's two barriers related by its measured gap, and were 0.45 eV off for electrons and 0.53 for holes (root mean square), with the largest misses on wide gaps. Their differences between two substrates under one metal beat predicting none, though for electrons only narrowly without the gaps of over 5 eV, but those between two metals on one substrate didn't: they were 0.44 eV off against 0.38, though 70% of those measured at 0.2 eV or more had the right sign. The works were compared with those of 62 pairs, mostly from liquid drops on ceramics or glass and then raised by 28% (the median by which the solid metals' calculated surface energies exceed their liquids' measured surface tensions), and were 0.76 J/m² too high on average, most of all on nitrides, SiC and diamond, and their differences were worse than predicting none (1.04 against 0.54 J/m²). The dipole is unchecked. Where two metals' barriers were calculated to differ by 0.65 eV or more, the measured difference was typically a third of that, so a ranking of metals is the calculation's, and may not hold in real contacts. The 25 electron barriers that were calculated at 0.6 eV or less, with 1.5 eV or more for holes, were 0.5 eV too low on average. About a fifth of the library was added after this comparison: most of its magnets, ordered alloys and semimetals, every crystal of over 24 atoms, and those with Pr, Nd or a noble gas. Eleven electron barriers with those metals, seven of them Cr's, were then 0.77 eV off, or 0.43 without Cr on BN, which was 2.2 eV too low. Three more were stopped unfinished.", "properties": {"electron barrier": {"bar": "missed, with an error in a change of substrate of 0.63 eV, against a bar of 0.40 and 1.31 for predicting no change", "least_change_taken_as_resolved": "0.65 eV"}, "hole barrier": {"bar": "missed, with an error in a change of substrate of 0.80 eV, against a bar of 0.40 and 1.71 for predicting no change", "least_change_taken_as_resolved": "0.8 eV"}}, "failed": {"a barrier's change between two metals on one substrate": "an error of 0.44 eV, against a bar of 0.40 and 0.38 for predicting no change", "work of separation": "an error in a change of 1.04 J/m², against a bar of 0.45 and 0.54 for predicting no change"}}, "known_limit": "Against measurements of liquid metals on crystals with a gap, this method's works of separation did worse than predicting no change. They are those of ideal, clean faces, and can be many times the measured ones, above all on diamond, SiC and nitrides. Our DFT code often warns that a k-mesh, which is shifted off Γ, lacks the crystal's symmetry. For 107 bulk crystals with that warning, the HSE06 gaps were within 0.1 eV of VASP's. Its effect on the slabs is untested.", "warnings": ["Nothing tests how far the two crystals would react in time, or whether this interface could be grown. Other faces, endings or oxygen contents can give very different values."], "substrate": {"formula": "ScBO3", "space_group": "R-3c", "lattice_lengths_A": [4.764, 4.764, 15.254], "face": "(10-14)", "cells_in_the_ending": 1, "outer_planes_before_relaxing": "O₂, Sc₂B₂O₂ at 0.8 Å, O₂ at 1.6 Å, O₂ at 2.8 Å", "on_the_relaxed_bare_face": "each element's outermost atom lies at a depth of 0.0 Å for O, 0.7 Å for B and 0.8 Å for Sc", "hse06_gap_eV": 6.32, "r2scan_rvv10_gap_without_spin_orbit_coupling_eV": 4.82, "spin_orbit_coupling_included": false, "bare_ionisation_energy_eV": 8.4, "bare_electron_affinity_eV": 2.09}, "film": {"formula": "YAg", "space_group": "Pm-3m", "lattice_lengths_A": [3.61, 3.61, 3.61], "face": "(100)", "cells_in_the_ending": 1, "outer_planes_before_relaxing": "Y, Ag at 1.8 Å", "on_the_relaxed_bare_face": "each element's outermost atom lies at a depth of 0.0 Å for Y and 1.6 Å for Ag", "note": "The lattice lengths are the unstrained crystal's, and the bare levels the strained film's.", "bare_work_function_eV": 3.27}, "fit": "8 cells of YAg(100) on 3 of ScBO₃(10-14), with [010] along [20-2-1], in 107.1 Å² and 274 atoms; the film is strained by +3.8% and −1.0% in the plane and −1.5% along its normal", "values": {"electron_barrier_eV": 0.82, "hole_barrier_eV": 5.5, "work_of_separation_J_per_m2": 1.58, "shortest_distance_across_A": 2.24, "interface_dipole_eV": 0.36}, "standard_errors": {}, "definitions": {"electron_barrier_eV": "The substrate's conduction edge less the Fermi level.", "hole_barrier_eV": "The Fermi level less the substrate's valence edge.", "work_of_separation_J_per_m2": "The energy to part the interface into two relaxed slabs, with the film still strained.", "shortest_distance_across_A": "The shortest distance between an atom of the substrate and one of the film.", "interface_dipole_eV": "How far joining raises the film's levels against the substrate's, from where a common vacuum level puts them."}, "search": ["the learned potential PET-MAD, with D3's dispersion, relaxed 32 placings of 2 pairs of endings, and has a work of separation of 1.79 J/m² for this one", "ScBO₃ ends, before relaxing and in one cell of its face, in O₂, Sc₂B₂O₂ at 0.8 Å, O₂ at 1.6 Å, O₂ at 2.8 Å", "YAg ends, before relaxing and in one cell of its face, in Y, Ag at 1.8 Å"], "other_endings": ["in the same DFT with YAg ending in Ag, Y at 1.8 Å, which ranks 0.95 J/m² behind: electron barrier 1.70 eV, hole barrier 4.62 eV, dipole +0.26 eV and work of separation 0.62 J/m², with a bare work function of 4.05 eV for YAg and Ag–O nearest across (its joined cell's furthest atom, of Ag, moved 0.34 Å)"], "bonding": "shortest distance across 2.24 Å (Y–O, the film's atom first); contacts within 1.17 times their covalent radii and 0.7 Å of both atoms' shortest: Y–O 11.2 per nm² at 2.24–2.71 Å, Y–B 3.7 per nm² at 2.87–2.92 Å", "structure": {"cell_A": [[0.0, 7.491, 0.0], [-14.293, 0.0, 0.0], [0.0, 0.0, 46.08]], "symbols": "O O Sc Sc B B O O O O O O Sc Sc B B O O O O O O Sc Sc B B O O O O O O Sc Sc B B O O O O O O Sc Sc B B O O O O O O Sc Sc B B O O O O O O Sc Sc B B O O O O O O Sc Sc B B O O O O O O Sc Sc B B O O O O O O Sc Sc B B O O O O O O Sc Sc B B O O O O O O Sc Sc B B O O O O O O Sc Sc B B O O O O O O Sc Sc B B O O O O O O Sc Sc B B O O O O O O Sc Sc B B O O O O O O Sc Sc B B O O O O O O Sc Sc B B O O O O O O Sc Sc B B O O O O O O Sc Sc B B O O O O O O Sc Sc B B O O O O Ag Y Ag Y Ag Y Ag Y Ag Y Ag Y Ag Y Ag Y Ag Y Ag Y Ag Y Ag Y Ag Y Ag Y Ag Y Ag Y Ag Y Ag Y Ag Y Ag Y Ag Y Ag Y Ag Y Ag Y Ag Y Ag Y Ag Y Ag Y Ag Y Ag Y Ag Y Ag Y", "substrate_atoms": 210, "positions_from_the_learned_potential_A": [[-7.95, 5.29, 6.73], [-6.34, 1.55, 6.73], [-9.61, 0.56, 7.58], [-9.45, 4.3, 7.58], [-7.11, 2.4, 7.44], [-7.19, 6.15, 7.44], [-8.5, 2.39, 7.37], [-5.8, 6.14, 7.37], [-6.49, 3.33, 8.29], [-7.81, 7.08, 8.29], [-5.45, 0.82, 9.51], [-8.85, 4.57, 9.51], [-7.12, 3.57, 10.27], [-7.18, 7.32, 10.27], [-9.54, 5.46, 10.3], [-9.52, 1.71, 10.31], [-6.15, 5.46, 10.28], [-8.15, 1.71, 10.28], [-8.85, 6.33, 11.1], [-5.45, 2.58, 11.1], [-7.84, 3.86, 12.27], [-6.46, 0.11, 12.27], [-9.53, 6.61, 13.08], [-9.53, 2.86, 13.08], [-7.15, 0.99, 13.08], [-7.15, 4.74, 13.08], [-8.53, 0.99, 13.08], [-5.77, 4.74, 13.08], [-6.46, 1.87, 13.89], [-7.84, 5.61, 13.89], [-5.45, 6.89, 15.07], [-8.84, 3.14, 15.07], [-7.15, 2.15, 15.88], [-7.15, 5.89, 15.88], [-9.53, 4.02, 15.88], [-9.53, 0.27, 15.88], [-6.14, 4.02, 15.88], [-8.15, 0.27, 15.88], [-8.84, 4.9, 16.69], [-5.45, 1.15, 16.69], [-7.84, 2.43, 17.87], [-6.46, 6.17, 17.87], [-9.53, 5.18, 18.68], [-9.53, 1.43, 18.68], [-7.15, 7.05, 18.68], [-7.15, 3.3, 18.68], [-8.53, 7.05, 18.68], [-5.77, 3.3, 18.68], [-6.46, 0.44, 19.49], [-7.84, 4.18, 19.49], [-5.45, 5.48, 20.72], [-8.83, 1.74, 20.72], [-7.13, 0.69, 21.39], [-7.16, 4.43, 21.39], [-9.54, 2.6, 21.53], [-9.52, 6.34, 21.55], [-6.14, 2.58, 21.54], [-8.15, 6.32, 21.54], [-8.9, 3.53, 22.32], [-5.4, 7.27, 22.31], [-7.78, 0.96, 23.39], [-6.5, 4.7, 23.38], [-9.57, 4.0, 24.28], [-9.46, 0.18, 24.33], [-7.04, 5.65, 24.19], [-7.24, 1.91, 24.19], [-8.38, 5.75, 24.47], [-5.89, 2.0, 24.46], [-6.19, 6.44, 24.92], [-8.07, 2.73, 24.91], [-3.19, 5.29, 6.73], [-1.58, 1.55, 6.73], [-4.85, 0.56, 7.58], [-4.68, 4.3, 7.58], [-2.34, 2.4, 7.44], [-2.42, 6.15, 7.44], [-3.74, 2.39, 7.37], [-1.03, 6.14, 7.37], [-1.72, 3.33, 8.29], [-3.04, 7.08, 8.29], [-0.68, 0.82, 9.51], [-4.08, 4.57, 9.51], [-2.36, 3.57, 10.27], [-2.41, 7.32, 10.27], [-4.78, 5.46, 10.3], [-4.75, 1.71, 10.31], [-1.38, 5.46, 10.28], [-3.38, 1.71, 10.28], [-4.08, 6.33, 11.1], [-0.68, 2.58, 11.1], [-3.07, 3.86, 12.27], [-1.69, 0.11, 12.27], [-4.76, 6.61, 13.08], [-4.76, 2.86, 13.08], [-2.38, 0.99, 13.08], [-2.38, 4.74, 13.08], [-3.76, 0.99, 13.08], [-1.0, 4.74, 13.08], [-1.69, 1.87, 13.89], [-3.07, 5.61, 13.89], [-0.69, 6.89, 15.07], [-4.07, 3.14, 15.07], [-2.38, 2.15, 15.88], [-2.38, 5.89, 15.88], [-4.76, 4.02, 15.88], [-4.76, 0.27, 15.88], [-1.38, 4.02, 15.88], [-3.38, 0.27, 15.88], [-4.07, 4.9, 16.69], [-0.69, 1.15, 16.69], [-3.07, 2.43, 17.87], [-1.69, 6.17, 17.87], [-4.76, 5.18, 18.68], [-4.76, 1.43, 18.68], [-2.38, 7.05, 18.68], [-2.38, 3.3, 18.68], [-3.76, 7.05, 18.68], [-1.0, 3.3, 18.68], [-1.69, 0.44, 19.49], [-3.07, 4.18, 19.49], [-0.69, 5.41, 20.7], [-4.06, 1.75, 20.72], [-2.4, 0.7, 21.41], [-2.4, 4.42, 21.44], [-4.76, 2.6, 21.55], [-4.75, 6.34, 21.53], [-1.37, 2.55, 21.54], [-3.37, 6.3, 21.56], [-4.08, 3.46, 22.38], [-0.7, 7.21, 22.24], [-2.79, 0.9, 23.57], [-1.64, 4.74, 23.52], [-4.82, 3.94, 24.34], [-4.72, 0.25, 24.26], [-2.24, 5.56, 24.42], [-2.36, 1.9, 24.41], [-3.62, 5.68, 24.57], [-0.99, 2.04, 24.65], [-1.51, 6.34, 25.3], [-3.27, 2.7, 25.04], [-12.72, 5.29, 6.73], [-11.11, 1.55, 6.73], [-0.08, 0.56, 7.58], [-14.21, 4.3, 7.58], [-11.87, 2.4, 7.44], [-11.95, 6.15, 7.44], [-13.26, 2.39, 7.37], [-10.56, 6.14, 7.37], [-11.25, 3.33, 8.29], [-12.57, 7.08, 8.29], [-10.21, 0.82, 9.51], [-13.61, 4.57, 9.51], [-11.88, 3.57, 10.27], [-11.94, 7.32, 10.27], [-0.01, 5.46, 10.3], [-14.28, 1.71, 10.31], [-10.91, 5.46, 10.28], [-12.91, 1.71, 10.28], [-13.61, 6.33, 11.1], [-10.21, 2.58, 11.1], [-12.6, 3.86, 12.27], [-11.22, 0.11, 12.27], [-14.29, 6.61, 13.08], [-14.29, 2.86, 13.08], [-11.91, 0.99, 13.08], [-11.91, 4.74, 13.08], [-13.29, 0.99, 13.08], [-10.53, 4.74, 13.08], [-11.22, 1.87, 13.89], [-12.6, 5.61, 13.89], [-10.22, 6.89, 15.07], [-13.6, 3.14, 15.07], [-11.91, 2.15, 15.88], [-11.91, 5.89, 15.88], [-14.29, 4.02, 15.88], [-14.29, 0.27, 15.88], [-10.91, 4.02, 15.88], [-12.91, 0.27, 15.88], [-13.6, 4.9, 16.69], [-10.22, 1.15, 16.69], [-12.6, 2.43, 17.87], [-11.22, 6.17, 17.87], [-14.29, 5.18, 18.68], [-14.29, 1.43, 18.68], [-11.91, 7.05, 18.68], [-11.91, 3.3, 18.68], [-13.29, 7.05, 18.68], [-10.53, 3.3, 18.68], [-11.22, 0.44, 19.49], [-12.6, 4.18, 19.49], [-10.23, 5.49, 20.72], [-13.6, 1.66, 20.7], [-11.89, 0.68, 21.44], [-11.89, 4.44, 21.4], [-0.0, 2.55, 21.47], [-14.29, 6.3, 21.47], [-10.92, 2.55, 21.56], [-12.92, 6.29, 21.55], [-13.59, 3.46, 22.23], [-10.21, 7.21, 22.38], [-12.63, 0.99, 23.52], [-11.5, 4.63, 23.57], [-14.12, 3.88, 24.15], [-0.15, 0.12, 24.15], [-11.92, 5.63, 24.41], [-12.03, 1.81, 24.42], [-13.29, 5.79, 24.64], [-10.65, 1.93, 24.57], [-10.99, 6.41, 25.03], [-12.76, 2.6, 25.3], [-8.93, 0.48, 39.35], [-10.72, 6.1, 37.68], [-8.93, 0.49, 35.88], [-10.72, 6.1, 34.12], [-8.93, 0.48, 32.35], [-10.69, 6.11, 30.62], [-8.92, 0.7, 28.47], [-10.69, 6.1, 27.23], [-5.35, 0.48, 39.35], [-7.14, 6.1, 37.68], [-5.35, 0.49, 35.88], [-7.14, 6.1, 34.12], [-5.36, 0.48, 32.35], [-7.17, 6.09, 30.51], [-5.39, 0.37, 28.66], [-7.2, 6.22, 26.92], [-1.78, 0.48, 39.35], [-3.57, 6.1, 37.68], [-1.78, 0.49, 35.88], [-3.57, 6.1, 34.12], [-1.78, 0.48, 32.35], [-3.6, 6.09, 30.54], [-1.74, 0.46, 28.83], [-3.4, 6.19, 26.95], [-12.5, 0.48, 39.35], [-14.29, 6.1, 37.68], [-12.5, 0.49, 35.88], [-14.29, 6.1, 34.12], [-12.5, 0.48, 32.35], [-14.29, 6.11, 30.58], [-12.53, 0.49, 28.75], [-14.26, 6.0, 27.0], [-8.93, 4.23, 39.35], [-10.72, 2.35, 37.68], [-8.93, 4.23, 35.88], [-10.72, 2.36, 34.12], [-8.93, 4.23, 32.35], [-10.69, 2.35, 30.55], [-8.9, 4.11, 28.66], [-10.89, 2.44, 26.96], [-5.35, 4.23, 39.35], [-7.14, 2.35, 37.68], [-5.35, 4.23, 35.88], [-7.14, 2.36, 34.12], [-5.36, 4.23, 32.35], [-7.12, 2.35, 30.51], [-5.35, 4.44, 28.48], [-7.08, 2.48, 26.92], [-1.78, 4.23, 39.35], [-3.57, 2.35, 37.68], [-1.78, 4.23, 35.88], [-3.57, 2.36, 34.12], [-1.78, 4.23, 32.35], [-3.59, 2.36, 30.62], [-1.76, 4.24, 28.75], [-3.59, 2.35, 27.22], [-12.5, 4.23, 39.35], [-14.29, 2.35, 37.68], [-12.5, 4.23, 35.88], [-14.29, 2.36, 34.12], [-12.5, 4.23, 32.35], [-14.29, 2.37, 30.58], [-12.54, 4.21, 28.83], [-0.03, 2.26, 26.99]], "relaxed_positions_A": [[-7.95, 5.29, 6.73], [-6.34, 1.55, 6.73], [-9.61, 0.56, 7.58], [-9.45, 4.3, 7.58], [-7.11, 2.4, 7.44], [-7.19, 6.15, 7.44], [-8.5, 2.39, 7.37], [-5.8, 6.14, 7.37], [-6.49, 3.33, 8.29], [-7.81, 7.08, 8.29], [-5.45, 0.82, 9.51], [-8.85, 4.57, 9.51], [-7.12, 3.57, 10.27], [-7.18, 7.32, 10.27], [-9.54, 5.46, 10.3], [-9.52, 1.71, 10.31], [-6.15, 5.46, 10.28], [-8.15, 1.71, 10.28], [-8.85, 6.33, 11.1], [-5.45, 2.58, 11.1], [-7.84, 3.86, 12.27], [-6.46, 0.11, 12.27], [-9.53, 6.61, 13.08], [-9.53, 2.86, 13.08], [-7.15, 0.99, 13.08], [-7.15, 4.74, 13.08], [-8.53, 0.99, 13.08], [-5.77, 4.74, 13.08], [-6.46, 1.87, 13.89], [-7.84, 5.61, 13.89], [-5.45, 6.89, 15.07], [-8.84, 3.14, 15.07], [-7.15, 2.15, 15.88], [-7.15, 5.89, 15.88], [-9.53, 4.02, 15.88], [-9.53, 0.27, 15.88], [-6.14, 4.02, 15.88], [-8.15, 0.27, 15.88], [-8.84, 4.9, 16.69], [-5.45, 1.15, 16.69], [-7.84, 2.43, 17.87], [-6.46, 6.17, 17.87], [-9.53, 5.18, 18.68], [-9.53, 1.43, 18.68], [-7.15, 7.05, 18.68], [-7.15, 3.3, 18.68], [-8.53, 7.05, 18.68], [-5.77, 3.3, 18.68], [-6.46, 0.44, 19.49], [-7.84, 4.18, 19.49], [-5.46, 5.48, 20.67], [-8.83, 1.73, 20.67], [-7.13, 0.71, 21.45], [-7.16, 4.45, 21.45], [-9.52, 2.6, 21.49], [-9.53, 6.34, 21.48], [-6.14, 2.59, 21.48], [-8.15, 6.34, 21.48], [-8.85, 3.5, 22.29], [-5.44, 7.24, 22.29], [-7.83, 1.01, 23.4], [-6.46, 4.76, 23.4], [-9.54, 3.93, 24.32], [-9.5, 0.1, 24.27], [-7.09, 5.68, 24.2], [-7.2, 1.93, 24.2], [-8.46, 5.71, 24.32], [-5.83, 1.97, 24.32], [-6.35, 6.54, 24.96], [-7.94, 2.79, 24.96], [-3.19, 5.29, 6.73], [-1.58, 1.55, 6.73], [-4.85, 0.56, 7.58], [-4.68, 4.3, 7.58], [-2.34, 2.4, 7.44], [-2.42, 6.15, 7.44], [-3.74, 2.39, 7.37], [-1.03, 6.14, 7.37], [-1.72, 3.33, 8.29], [-3.04, 7.08, 8.29], [-0.68, 0.82, 9.51], [-4.08, 4.57, 9.51], [-2.36, 3.57, 10.27], [-2.41, 7.32, 10.27], [-4.78, 5.46, 10.3], [-4.75, 1.71, 10.31], [-1.38, 5.46, 10.28], [-3.38, 1.71, 10.28], [-4.08, 6.33, 11.1], [-0.68, 2.58, 11.1], [-3.07, 3.86, 12.27], [-1.69, 0.11, 12.27], [-4.76, 6.61, 13.08], [-4.76, 2.86, 13.08], [-2.38, 0.99, 13.08], [-2.38, 4.74, 13.08], [-3.76, 0.99, 13.08], [-1.0, 4.74, 13.08], [-1.69, 1.87, 13.89], [-3.07, 5.61, 13.89], [-0.69, 6.89, 15.07], [-4.07, 3.14, 15.07], [-2.38, 2.15, 15.88], [-2.38, 5.89, 15.88], [-4.76, 4.02, 15.88], [-4.76, 0.27, 15.88], [-1.38, 4.02, 15.88], [-3.38, 0.27, 15.88], [-4.07, 4.9, 16.69], [-0.69, 1.15, 16.69], [-3.07, 2.43, 17.87], [-1.69, 6.17, 17.87], [-4.76, 5.18, 18.68], [-4.76, 1.43, 18.68], [-2.38, 7.05, 18.68], [-2.38, 3.3, 18.68], [-3.76, 7.05, 18.68], [-1.0, 3.3, 18.68], [-1.69, 0.44, 19.49], [-3.07, 4.18, 19.49], [-0.68, 5.45, 20.67], [-4.07, 1.72, 20.67], [-2.39, 0.7, 21.48], [-2.38, 4.45, 21.48], [-4.76, 2.6, 21.48], [-4.77, 6.34, 21.49], [-1.37, 2.57, 21.53], [-3.39, 6.31, 21.52], [-4.07, 3.47, 22.29], [-0.7, 7.21, 22.27], [-2.94, 0.94, 23.49], [-1.73, 4.74, 23.49], [-4.79, 3.85, 24.27], [-4.75, 0.18, 24.32], [-2.29, 5.58, 24.42], [-2.4, 1.84, 24.38], [-3.67, 5.66, 24.6], [-1.02, 1.92, 24.55], [-1.52, 6.37, 25.23], [-3.25, 2.71, 25.03], [-12.72, 5.29, 6.73], [-11.11, 1.55, 6.73], [-0.08, 0.56, 7.58], [-14.21, 4.3, 7.58], [-11.87, 2.4, 7.44], [-11.95, 6.15, 7.44], [-13.26, 2.39, 7.37], [-10.56, 6.14, 7.37], [-11.25, 3.33, 8.29], [-12.57, 7.08, 8.29], [-10.21, 0.82, 9.51], [-13.61, 4.57, 9.51], [-11.88, 3.57, 10.27], [-11.94, 7.32, 10.27], [-0.01, 5.46, 10.3], [-14.28, 1.71, 10.31], [-10.91, 5.46, 10.28], [-12.91, 1.71, 10.28], [-13.61, 6.33, 11.1], [-10.21, 2.58, 11.1], [-12.6, 3.86, 12.27], [-11.22, 0.11, 12.27], [-14.29, 6.61, 13.08], [-14.29, 2.86, 13.08], [-11.91, 0.99, 13.08], [-11.91, 4.74, 13.08], [-13.29, 0.99, 13.08], [-10.53, 4.74, 13.08], [-11.22, 1.87, 13.89], [-12.6, 5.61, 13.89], [-10.22, 6.89, 15.07], [-13.6, 3.14, 15.07], [-11.91, 2.15, 15.88], [-11.91, 5.89, 15.88], [-14.29, 4.02, 15.88], [-14.29, 0.27, 15.88], [-10.91, 4.02, 15.88], [-12.91, 0.27, 15.88], [-13.6, 4.9, 16.69], [-10.22, 1.15, 16.69], [-12.6, 2.43, 17.87], [-11.22, 6.17, 17.87], [-14.29, 5.18, 18.68], [-14.29, 1.43, 18.68], [-11.91, 7.05, 18.68], [-11.91, 3.3, 18.68], [-13.29, 7.05, 18.68], [-10.53, 3.3, 18.68], [-11.22, 0.44, 19.49], [-12.6, 4.18, 19.49], [-10.22, 5.47, 20.67], [-13.61, 1.7, 20.67], [-11.91, 0.71, 21.48], [-11.9, 4.44, 21.48], [0.0, 2.58, 21.48], [-14.3, 6.33, 21.48], [-10.9, 2.56, 21.52], [-12.92, 6.32, 21.53], [-13.59, 3.47, 22.27], [-10.22, 7.22, 22.29], [-12.56, 0.99, 23.49], [-11.35, 4.68, 23.49], [-14.28, 3.8, 24.26], [-0.01, 0.05, 24.26], [-11.89, 5.59, 24.38], [-12.0, 1.83, 24.42], [-13.27, 5.67, 24.55], [-10.62, 1.92, 24.6], [-11.04, 6.45, 25.03], [-12.77, 2.62, 25.23], [-8.93, 0.48, 39.35], [-10.71, 6.09, 37.69], [-8.92, 0.48, 35.89], [-10.71, 6.09, 34.13], [-8.93, 0.48, 32.35], [-10.7, 6.09, 30.61], [-8.94, 0.63, 28.64], [-10.74, 6.09, 27.22], [-5.35, 0.48, 39.35], [-7.14, 6.09, 37.69], [-5.35, 0.48, 35.89], [-7.14, 6.09, 34.13], [-5.35, 0.48, 32.35], [-7.17, 6.11, 30.54], [-5.37, 0.43, 28.73], [-7.13, 6.24, 27.06], [-1.78, 0.48, 39.35], [-3.57, 6.09, 37.69], [-1.78, 0.48, 35.89], [-3.57, 6.09, 34.13], [-1.78, 0.48, 32.35], [-3.58, 6.1, 30.56], [-1.75, 0.44, 28.84], [-3.41, 6.15, 27.0], [-12.5, 0.48, 39.35], [-14.29, 6.09, 37.69], [-12.5, 0.48, 35.89], [-14.29, 6.09, 34.13], [-12.5, 0.48, 32.35], [-14.28, 6.09, 30.59], [-12.52, 0.47, 28.82], [-14.3, 5.94, 27.05], [-8.93, 4.22, 39.35], [-10.71, 2.35, 37.69], [-8.92, 4.23, 35.89], [-10.71, 2.35, 34.13], [-8.93, 4.22, 32.35], [-10.7, 2.35, 30.56], [-8.91, 4.17, 28.73], [-10.87, 2.41, 27.0], [-5.35, 4.22, 39.35], [-7.14, 2.35, 37.69], [-5.35, 4.23, 35.89], [-7.14, 2.35, 34.13], [-5.35, 4.22, 32.35], [-7.11, 2.36, 30.54], [-5.34, 4.38, 28.64], [-7.16, 2.5, 27.06], [-1.78, 4.22, 39.35], [-3.57, 2.35, 37.69], [-1.78, 4.23, 35.89], [-3.57, 2.35, 34.13], [-1.78, 4.22, 32.35], [-3.58, 2.35, 30.61], [-1.77, 4.21, 28.82], [-3.55, 2.34, 27.22], [-12.5, 4.22, 39.35], [-14.29, 2.35, 37.69], [-12.5, 4.23, 35.89], [-14.29, 2.35, 34.13], [-12.5, 4.22, 32.35], [-14.29, 2.35, 30.59], [-12.53, 4.19, 28.84], [0.02, 2.19, 27.05]], "largest_force_eV_per_A": 0.028}, "run_times": ["structure search with the learned potential PET-MAD and D3 (274 atoms): 809 s on 16 vCPUs (Intel Xeon).", "r²SCAN+rVV10 potentials and edges of a bulk crystal in our DFT code (10 atoms): 5 s on 16 vCPUs (AMD EPYC).", "HSE06 band edges of a bulk crystal in our DFT code (10 atoms): 11 s on 16 vCPUs (Intel Xeon).", "r²SCAN+rVV10 relaxation of a slab in our DFT code, 5 runs (64 to 274 atoms): 45 to 2,232 s each on 16 vCPUs (Intel Xeon).", "r²SCAN+rVV10 single point of a slab in our DFT code, 5 runs (64 to 274 atoms): 44 to 1,081 s each on 16 vCPUs (AMD EPYC, Intel Xeon)."]}